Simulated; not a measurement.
{"formula": "Cu2Au6Al", "space_group": "Fmmm", "property": "orbital make-up of the electronic states", "method": {"name": "r²SCAN, with Löwdin's projections of the states", "program": "our DFT code", "known_error": "In our tests on 61 crystals, our DFT code and VASP agreed within 0.05 eV on a centre and 1 point on a share nine times in ten, but another choice of orbitals often changes a share by 10 to 60% of itself, and typically moves a centre by 0.1 eV, or by 0.3 for an early metal's d and 0.7 for a metal's p."}, "notes": ["Our DFT code projects the states on free atoms' orbitals, made orthogonal by Löwdin's method, and our own script averages over energy, so counts and shares are approximate.", "A shell's centre is the mean energy of the middle 80% of its filled states, over all its element's atoms, and its marks are the means around their 10% and 90% points. Its count includes its share of the bonds, so a formally empty shell has one too.", "Energies are from the Fermi level, and states are counted down to −12 eV, or −17 for Al 3p. A shell may have gaps between its marks, so its centre is a mean and needn't be a level. Weight in a distant band can pull a mark far out, and the centre too.", "Densities of states are of both spins, and are converged to about 5%, except beside narrow peaks and in dips. Those at the Fermi level are averaged over about 0.1 eV, so beside a steep edge they take in its tail.", "These states are calculated without spin–orbit coupling, which would split Au 5d."], "caution": "Some of these results are doubtful; see the notes after them.", "values": {"filled_shells": {"Cu 3d": {"electrons_per_atom": 9.8, "centre_eV": -2.64, "lower_mark_eV": -4.7, "upper_mark_eV": -1.9}, "Au 5d": {"electrons_per_atom": 9.7, "centre_eV": -4.84, "lower_mark_eV": -6.7, "upper_mark_eV": -2.7}, "Al 3p": {"electrons_per_atom": 2.6, "centre_eV": -4.72, "lower_mark_eV": -7.8, "upper_mark_eV": -0.6}}, "states_at_the_fermi_level_per_eV_per_atom": 0.28, "mean_states_per_eV_per_atom_in_ranges_from_the_fermi_level": {"−1.5 to 0 eV": 0.31, "−0.3 to 0 eV": 0.3, "0 to 0.3 eV": 0.28, "0 to 1.5 eV": 0.26}, "shares_at_the_fermi_level_percent": {"Au 5d": 21, "Al 3p": 18, "Cu 3d": 9, "the rest": 52}, "states_at_the_fermi_level_per_eV_per_atom_of_its_element": {"Cu 3d": 0.12, "Au 5d": 0.088, "Al 3p": 0.46}}, "structure": {"cell": {"a": 4.151, "b": 11.223, "c": 12.244}, "sites": [["Cu", "8i", 0, 0, 0.3293], ["Au", "8h", 0, 0.3502, 0], ["Au", "16m", 0, 0.1548, 0.1655], ["Al", "4a", 0, 0, 0]], "relaxed_in": "r²SCAN", "starting_structure": "a guess, made by putting other elements into another crystal's structure, and relaxing or resizing it with learned potentials"}, "ground_state": {"method": "r²SCAN", "program": "our DFT code", "energy_above_hull_meV_per_atom": 0, "magnetic_order": "none"}, "notes_on_the_results": {"notes": ["Within 1.5 eV of the Fermi level the density of states, per eV and atom and averaged over about 0.1 eV, is highest (0.38) at the lower end of that range. Within 1.5 eV of the Fermi level it is lowest (0.23) at the upper end of that range.", "The rest of the states lies in shells that aren't named, such as most elements' outer s, or in no orbital, as between the atoms. At the Fermi level it is so large that the named shells are a poor description. Most metals' empty p shells aren't projected on, so their neighbours' counts and shares take in part of that weight.", "The remaining notes are on the crystal's structure and ground state.", "Learned potentials relaxed some other structures of this formula and put them higher, and DFT didn't calculate them, so one may still be lower."]}, "run_times": {"this_property": ["Our DFT code, r²SCAN single point with density of states (9 atoms, 10×10×10 k-mesh, 18×18×18 k-mesh for the density of states): 53 s on 16 vCPUs (AMD EPYC)."]}}